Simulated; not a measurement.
{"formula": "Ca2WN3", "space_group": "P-1", "property": "band gap", "method": {"name": "HSE06, without phonons or spin–orbit coupling, but for the values that name the coupling", "program": "dft", "known_error": "In our tests on 150 semiconductors to which it gave 1 to 4 eV, HSE06 missed the measured gap by 0.3 eV on average, and was up to about 1 eV too narrow in ionic ones."}, "notes": ["HSE06's band edges were sought on its k-mesh, at points where the ground state's bands lie at or near their edges, and where its own levels pointed to a narrower gap. So a place that symmetry doesn't fix is usually taken from those bands, and is only rough.", "The change that spin–orbit coupling makes to the gap is from HSE06 made self-consistent with it.", "Coordinates of k are in the reciprocal axes of the conventional cell."], "structure": {"cell": {"a": 5.725, "b": 5.878, "c": 6.563, "alpha": 73.29, "beta": 69.71, "gamma": 63.51}, "sites": [["Ca", "2i", 0.0854, 0.195, 0.1843], ["Ca", "2i", 0.3549, 0.5631, 0.279], ["W", "2i", 0.3395, 0.0656, 0.6982], ["N", "2i", 0.0691, 0.3751, 0.7693], ["N", "2i", 0.3168, 0.8863, 0.4863], ["N", "2i", 0.4191, 0.82, 0.9334]], "relaxed_in": "r²SCAN", "starting_structure": "a guess, made by putting other elements into another crystal's structure, and relaxing or resizing it with learned potentials"}, "values": {"band_gap_eV": 1.76, "gap_type": "indirect", "valence_top_at": "zone-boundary point k = (0, 0.5, 0.5)", "conduction_bottom_at": "near k = (0.07, −0.29, 0.2)", "least_direct_gap_eV": 1.86, "least_direct_gap_at": "near k = (0.05, −0.3, 0.24)", "band_gap_with_spin_orbit_eV": 1.76, "least_direct_gap_with_spin_orbit_eV": 1.86}, "ground_state": {"method": "r²SCAN", "program": "dft", "energy_above_hull_meV_per_atom": 99, "band_gap_eV": 1.16, "band_gap_with_spin_orbit_eV": 1.17, "magnetic_order": "none"}, "run_times": {"this_property": ["HSE06 single point with band energies, 2 runs (12 atoms): 14 s (3×3×3 k-mesh, bands at 4 k-points) and 26 s (100 k-points, bands at 9 k-points) on 16 vCPUs (AMD EPYC).", "HSE06+SOC single point with band energies (12 atoms, 3×3×3 k-mesh, bands at 4 k-points): 71 s on 16 vCPUs (AMD EPYC).", "Together these used 30 vCPU-minutes."]}}